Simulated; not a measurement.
{"solid": "Rh2Zn11", "about": "A crystal that was tested as a rival to conductors in their atomic layer deposition. It may be unstable, or no solid at these temperatures. It was relaxed from a database's structure, with no shaking. No other forms were searched, so this needn't be the lowest or the usual one.", "method": "Plane-wave PAW DFT, with no Hubbard U or spin–orbit coupling. rev-vdW-DF2 made the structures, and the other functionals are single points on those. Each energy had a search for lower electronic states, and is extrapolated to no smearing. optB88-vdW is close kin to rev-vdW-DF2, so their agreement shows little, and RPBE has no dispersion, which leaves layered and molecular crystals strained or unbound. Every functional's thermal terms come from rev-vdW-DF2's harmonic phonons (by phonopy), at a fixed volume, with no electronic, magnetic or configurational entropy. Melting, sublimation and other changes of phase are ignored.", "lab_check": "This sort of solid hasn't been checked against measurements here.", "formation_in_eV_an_atom": {"from": "solid Rh and solid Zn", "static_energy": {"rev-vdW-DF2": -0.237, "r²SCAN+rVV10": -0.274, "optB88-vdW": -0.235, "RPBE": -0.239}, "agreement_on_that": "The methods agree on the sign, and range over 0.04 eV an atom, or 16% of their mean.", "enthalpy_at_298_K": {"rev-vdW-DF2": -0.237, "r²SCAN+rVV10": -0.273, "optB88-vdW": -0.235, "RPBE": -0.239}, "free_energy_at_200_°C": {"rev-vdW-DF2": -0.225, "r²SCAN+rVV10": -0.261, "optB88-vdW": -0.222, "RPBE": -0.226}, "free_energy_at_300_°C": {"rev-vdW-DF2": -0.222, "r²SCAN+rVV10": -0.258, "optB88-vdW": -0.22, "RPBE": -0.224}, "free_energy_at_400_°C": {"rev-vdW-DF2": -0.219, "r²SCAN+rVV10": -0.256, "optB88-vdW": -0.217, "RPBE": -0.221}}, "in_rev-vdW-DF2": {"space_group": "I-43m (217)", "volume_in_Å³_an_atom": 14.33, "shortest_distances_in_Å": {"Rh–Zn": 2.599, "Zn–Zn": 2.602}, "structure": {"cell": {"a_Å": 7.851, "b_Å": 7.851, "c_Å": 7.851, "alpha": 109.471, "beta": 109.471, "gamma": 109.471}, "fractional_positions": "Zn 0.7866 0.0000 0.0000; Zn 0.0000 0.0000 0.7866; Zn 0.0000 0.7866 0.0000; Zn 0.2134 0.2134 0.2134; Zn 0.6173 0.3509 0.3509; Zn 0.0000 0.6491 0.2664; Zn 0.0000 0.2664 0.6491; Zn 0.6491 0.0000 0.2664; Zn 0.7336 0.3827 0.7336; Zn 0.7336 0.7336 0.3827; Zn 0.6491 0.2664 0.0000; Zn 0.2664 0.6491 0.0000; Zn 0.2664 0.0000 0.6491; Zn 0.3509 0.6173 0.3509; Zn 0.3509 0.3509 0.6173; Zn 0.3827 0.7336 0.7336; Zn 0.3565 0.0000 0.3565; Zn 0.6435 0.6435 0.0000; Zn 0.3565 0.3565 0.0000; Zn 0.0000 0.3565 0.3565; Zn 0.0000 0.6435 0.6435; Zn 0.6435 0.0000 0.6435; Rh 0.3446 0.0000 0.0000; Rh 0.0000 0.0000 0.3446; Rh 0.0000 0.3446 0.0000; Rh 0.6554 0.6554 0.6554"}, "phonons": {"atoms_in_the_supercell": 52, "highest_in_cm⁻¹_with_no_LO–TO_splitting": 237, "zero_point_energy_in_eV_an_atom": 0.025, "entropy_at_298_K_in_J/K_a_mole_of_formula_units": 502.2}}, "run_times": ["rev-vdW-DF2 relaxation of a crystal (26 atoms): 20 s on 16 vCPUs (AMD EPYC).", "rev-vdW-DF2 single point, with a search for lower electronic states (26 atoms): 23 s on 16 vCPUs (AMD EPYC).", "r²SCAN+rVV10 single point, with a search for lower electronic states (26 atoms): 72 s on 16 vCPUs (AMD EPYC).", "optB88-vdW single point, with a search for lower electronic states (26 atoms): 37 s on 16 vCPUs (AMD EPYC).", "RPBE single point, with a search for lower electronic states (26 atoms): 25 s on 16 vCPUs (AMD EPYC).", "rev-vdW-DF2 forces for phonopy's finite displacements, in the DFT code (52 atoms): 167 s on 16 vCPUs (AMD EPYC)."]}